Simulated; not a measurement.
{"series": "Pairs of Sr on a site of Hf with a defect on a site of O in polar Hf0.5Zr0.5O2 with its cations ordered, at the charge 0", "what_changes": "the partner", "about": "These values are gathered from the members' own records, and the series may have further members that aren't given here. A pair of members is compared in the methods that have both. The methods disagree on it if two put it in opposite orders, each by more than any stated margin, and it's otherwise too close to tell if one is within that margin. Signs are counted likewise. A percentage is null where the mean size is within the margin. Agreement between methods doesn't show that they're right.", "quantities": [{"quantity": "the relaxation volume, in Å³", "methods_and_checks": ["Plane-wave PAW DFT, from supercells' stresses, with each method on its own lattice. Against measurements, and as a share of their mean size, HSE06 missed the volumes of 12 dopants in Si, Ge, GaAs and diamond by 20% on average, the pressure shifts of 16 levels in Si, Ge, GaAs and InP by 19%, and the traceless dipoles of 6 defects in Si and diamond by 26%, with every clear sign right. Most of those levels' shifts are largely the band's own. No other host was checked, and so no oxide or nitride."], "members": [{"member": "C on a site of O", "HSE06": 18.0, "DD-r²SCAN": 18.0, "r²SCAN": 18.4}, {"member": "N on a site of O", "HSE06": 16.6, "DD-r²SCAN": 16.3, "r²SCAN": 16.7}, {"member": "a vacancy of O", "HSE06": 9.3, "DD-r²SCAN": 9.1, "r²SCAN": 9.3}], "agreement": {"margin": 0.7, "all methods": {"on_each_member's_sign": {"agree": 3, "disagree": 0}, "on_each_pair's_order": {"agree": 3, "disagree": 0}}, "DD-r²SCAN against HSE06": {"on_each_member's_sign": {"agree": 3, "disagree": 0}, "on_each_pair's_order": {"agree": 3, "disagree": 0}, "mean_difference": -0.167, "mean_absolute_difference_as_percent_of_the_mean_size": 1.1, "mean_absolute_difference_in_changes_between_members_as_percent_of_their_mean_size": 3.4}, "r²SCAN against HSE06": {"on_each_member's_sign": {"agree": 3, "disagree": 0}, "on_each_pair's_order": {"agree": 3, "disagree": 0}, "mean_difference": 0.167, "mean_absolute_difference_as_percent_of_the_mean_size": 1.1, "mean_absolute_difference_in_changes_between_members_as_percent_of_their_mean_size": 4.6}}}]}